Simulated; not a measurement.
{"series": "Thermal ALD on tetragonal MoSi₂(110) from MoOCl4", "what_changes": "the co-reactant", "about": "These values are gathered from the members' own records, and the series may have further members that aren't given here. A pair of members is compared in the methods that have both. The methods disagree on it if two put it in opposite orders, each by more than any stated margin, and it's otherwise too close to tell if one is within that margin. Signs are counted likewise. A percentage is null where the mean size is within the margin. Agreement between methods doesn't show that they're right.", "quantities": [{"quantity": "the lowest temperature at which the film grows, limited or not, in K", "methods_and_checks": ["Our own mean-field simulations of thermal ALD on one face of the film, every 25 °C from 50 to 650 °C, with rate constants from plane-wave DFT: rev-vdW-DF2's structures and vibrations, and each functional's single points. Doses are 10 Pa of the precursor for 2 s and 100 Pa of each co-reactant for 10 s. optB88-vdW is close kin to rev-vdW-DF2, and RPBE has no dispersion, which can give a molecule a false barrier to landing. The model has only the film's own surface and buries free carbon only where a quantity says so, so it can miss the decomposition that ends a real window. It assumes that by-products never return, so that an uphill cycle can run, that a dose of Si or B limits itself, and that just one layer of a compound film can react in a cycle, and mixes freely. It also assumes that H and a co-reactant's own species don't crowd the precursor's, though in DFT's layers they do. Many windows rest on that, so a note gives rev-vdW-DF2's value with shared crowding where it differs. Each cycle has its own list of steps, whose choice can change a carbon-bearing precursor's growth hundreds of times, and decide whether there is any. A full layer can jam, since a step's products need their whole size in it, which can give a false lack of growth. Growth can be very sensitive to those sizes: making one residue 7% smaller cut one cycle's a hundredfold, and giving fragments that differ only in H their own sizes, in place of one, moved some onsets by over 200 K, in several functionals alike. Growth counts as the film's where it's near its composition, the precursor doesn't go on depositing with its residues, and no one foreign solid stays favoured, with over one atom a nm² of its foreign elements on the face, through all the doses (in unlimited growth, the precursor's) of the last cycle, or of most of the last ones where they swing. One usually is after some dose, so a real film may be impure. Growth doesn't count as self-limited where a longer dose of the precursor, or of a co-reactant with Al or Zn, was found to raise the deposit steeply, to several layers. All four functionals put every checked deposition from a halide, a carbonyl or RuO4 too far uphill, by about half of its enthalpy's mean size, so a lack of growth, or etching, may be false even where they agree. This model missed our pass mark against published processes (70% of each outcome right, and temperatures within 50 K, better than guessing their median and 75% in order). So did an earlier version, whose cases guided its changes. It ran at its own doses, on flat faces, and is fitted to no case, but wasn't built blind to any. Growth counted, self-limited or not, at any temperature that the paper tried, unless one foreign solid stayed favoured. The figures are rev-vdW-DF2's. Its new cases are too few for a pass. Of 6 processes that grew the metal, it grew it in 3, but all of those are just old cases with one more dose. In 6 that grew an oxide or a nitride, it grew no metal, but nothing else either. For 7 precursors, its temperatures of decomposition were a mean 219 K from the published ones (42% of the absolute temperature; +162 K with its sign), or 120 K (23%; +40 K) if their carbon can become graphite, against 85 K for guessing their median. Many of the published ones are only upper bounds, and one is disputed. On the old cases, which are no test of the changes, it grew the metal in 19 of the 24 that did (RPBE in 4, and rev-vdW-DF2 in 2 if every adsorbate crowds every other), and wrongly in 3 of the 11 that didn't. It was off by 78 K (16%; +58 K) in 18 lowest reported temperatures of growth, against 47 K for guessing, and by 267 K (50%; +255 K) in 8 of decomposition, or 126 K (24%; +37 K) with graphite, against 86 K. Temperatures outside 50 to 650 °C count as those ends, and without graphite 9 of the 15 precursors didn't decompose below 650 °C. Most of the processes that grew the metal burn the ligands of Ru, Rh or Ir, and none confirms the model's growth from a chloride, or of a silicide or an aluminide. The model also missed our pass mark on published processes for Co, Cu, Ni, Pt, W and four nitrides, with no silicide or aluminide among them. They were listed beforehand, but the model was then changed after runs on closely related cycles, and a few weren't calculated. In rev-vdW-DF2 it grew the metal in 13 of 15 that did (7 if every adsorbate crowds every other, and 4 in RPBE), though two of those were only a Cu precursor's own decomposition. The count stayed at 13 until more of nitrogen's steps were added, which made it 14, but that came after these results had been seen, so the gain is no test. It grew the metal in just 2 of 12 more that had been set aside as poorer tests. It grew a conducting nitride in 2 of 10 that did, and only from 450 °C. Of 28 that gave an oxide, another nitride or nothing, it wrongly grew the conductor in 11 (4 with that crowding), and nothing in 14. With O₂ or O₃ as the only co-reactant, all 12 processes of Co, Cu, Ni and W really gave oxides, but it gave the metal in 7. It was off by a mean 122 K (23% of the absolute temperature; +89 K with its sign) in 11 lowest reported temperatures of growth, most of all on the nitrides, against 79 K for guessing their median. In 11 temperatures of decomposition, many only bounds and none on Cu or Ni, it was off by 264 K (51%; +264 K), or 135 K (26%; +84 K) with graphite, against 66 K. Those figures count as 650 °C the 2 that didn't grow below that, and the 7 that didn't decompose (1 with graphite)."], "members": [{"member": "Si2Cl6 and then H2", "note": "None up to 923 K in RPBE. With shared crowding, none. The cycles already deposit from 623 K in rev-vdW-DF2 (solid SiO2), and only the favouring of that solid keeps this from counting. How much of it would form wasn't calculated. At 400 °C rev-vdW-DF2 favours solid MoO2 after MoOCl4, by 0.55 eV an atom; and SiO2 after Si2Cl6, by 0.96 eV an atom; and SiO2 after H2, by 0.55 eV an atom. The model keeps such atoms on top, for another dose to remove, so a real film may be less pure, or that solid. SiO leaves as fast as its vapour pressure in the model allows at 550 to 650 °C in rev-vdW-DF2; 550 to 650 °C in optB88-vdW; 425 to 525 °C in RPBE. That rate is an upper bound, and the pressure can be several powers of ten off, so any etching, onset or end of growth there is unsure. Up to 400 °C the film is etched as MoOCl3 in only some functionals (300 to 400 °C in RPBE), so that may be their error. In rev-vdW-DF2 at 325 to 400 °C a dose converts or removes nearly all of the main solid in the one layer within reach, so with a deeper reach it might go on.", "rev-vdW-DF2": 648.0, "r²SCAN+rVV10": 748.0, "optB88-vdW": 648.0}, {"member": "Si2H6", "note": "None up to 923 K in r²SCAN+rVV10 and RPBE. With shared crowding, 923 K. At 575 °C rev-vdW-DF2 favours solid MoO2 after MoOCl4, by 0.57 eV an atom; and SiO2 after Si2H6, by 1.14 eV an atom. The model keeps such atoms on top, for another dose to remove, so a real film may be less pure, or that solid. MoOCl3 or SiO leaves as fast as its vapour pressure in the model allows at 550 to 650 °C in rev-vdW-DF2; 50 and 550 to 650 °C in optB88-vdW; 425 to 525 °C in RPBE. That rate is an upper bound, and the pressure can be several powers of ten off, so any etching, onset or end of growth there is unsure. Up to 400 °C the film is etched as MoOCl3 in only some functionals (300 to 400 °C in RPBE), so that may be their error.", "rev-vdW-DF2": 848.0, "optB88-vdW": 823.0}, {"member": "Si3H8", "note": "None up to 923 K in r²SCAN+rVV10 and RPBE. With shared crowding, 923 K. At 550 °C rev-vdW-DF2 favours solid MoO2 after MoOCl4, by 0.57 eV an atom; and SiO2 after Si3H8, by 1.32 eV an atom. The model keeps such atoms on top, for another dose to remove, so a real film may be less pure, or that solid. MoOCl3 or SiO leaves as fast as its vapour pressure in the model allows at 550 to 650 °C in rev-vdW-DF2; 50 and 550 to 650 °C in optB88-vdW; 425 to 525 °C in RPBE. That rate is an upper bound, and the pressure can be several powers of ten off, so any etching, onset or end of growth there is unsure. Up to 400 °C the film is etched as MoOCl3 in only some functionals (300 to 400 °C in RPBE), so that may be their error.", "rev-vdW-DF2": 823.0, "optB88-vdW": 723.0}, {"member": "SiCl4 and then H2", "note": "None up to 923 K in rev-vdW-DF2, r²SCAN+rVV10, optB88-vdW and RPBE. Up to 400 °C the film is etched as MoOCl3 in only some functionals (300 to 400 °C in RPBE), so that may be their error."}, {"member": "SiH2I2", "note": "None up to 923 K in RPBE. With shared crowding, 923 K. At 400 °C rev-vdW-DF2 favours solid MoO2 after MoOCl4, by 0.55 eV an atom; and SiO2 after SiH2I2, by 1.23 eV an atom. The model keeps such atoms on top, for another dose to remove, so a real film may be less pure, or that solid. MoOCl3 or SiO leaves as fast as its vapour pressure in the model allows at 550 to 650 °C in rev-vdW-DF2; 50 and 550 to 650 °C in optB88-vdW; 425 to 500 °C in RPBE. That rate is an upper bound, and the pressure can be several powers of ten off, so any etching, onset or end of growth there is unsure. Up to 400 °C the film is etched as MoOCl3 in only some functionals (300 to 400 °C in RPBE), so that may be their error. In rev-vdW-DF2 at 350 to 400 °C a dose converts or removes nearly all of the main solid in the one layer within reach, so with a deeper reach it might go on.", "rev-vdW-DF2": 648.0, "r²SCAN+rVV10": 823.0, "optB88-vdW": 648.0}, {"member": "SiH3CH3", "note": "None up to 923 K in rev-vdW-DF2 and RPBE. The cycles already deposit from 623 K in rev-vdW-DF2 (solid C) and 648 K in optB88-vdW (solid C), and only the favouring of that solid keeps this from counting. How much of it would form wasn't calculated. MoOCl3 or SiO leaves as fast as its vapour pressure in the model allows at 550 to 650 °C in rev-vdW-DF2; 50 and 550 to 650 °C in optB88-vdW. That rate is an upper bound, and the pressure can be several powers of ten off, so any etching, onset or end of growth there is unsure. At 325 and 400 °C in rev-vdW-DF2; 325 °C in optB88-vdW the cycles don't settle, but swing, and their mean is given. Such swings need the model's uniform layer, and may not be real. In rev-vdW-DF2 at 300 to 400 °C a dose converts or removes nearly all of the main solid in the one layer within reach, so with a deeper reach it might go on.", "r²SCAN+rVV10": 923.0, "optB88-vdW": 698.0}, {"member": "SiH3Cl", "note": "None up to 923 K in RPBE. With shared crowding, 898 K. At 500 °C rev-vdW-DF2 favours solid MoO2 after MoOCl4, by 0.56 eV an atom; and SiO2 after SiH3Cl, by 1.36 eV an atom. The model keeps such atoms on top, for another dose to remove, so a real film may be less pure, or that solid. MoOCl3 or SiO leaves as fast as its vapour pressure in the model allows at 550 to 650 °C in rev-vdW-DF2; 50 and 550 to 650 °C in optB88-vdW; 425 to 525 °C in RPBE. That rate is an upper bound, and the pressure can be several powers of ten off, so any etching, onset or end of growth there is unsure. Up to 400 °C the film is etched as MoOCl3 in only some functionals (300 to 400 °C in RPBE), so that may be their error.", "rev-vdW-DF2": 773.0, "r²SCAN+rVV10": 923.0, "optB88-vdW": 823.0}, {"member": "SiH3N(CH3)2", "note": "None up to 923 K in r²SCAN+rVV10 and RPBE. With shared crowding, none. The cycles already deposit from 673 K in optB88-vdW (solid MoO2), and only the favouring of that solid keeps this from counting. How much of it would form wasn't calculated. At 400 °C rev-vdW-DF2 favours solid MoO2 after MoOCl4, by 0.55 eV an atom; and SiO2 after SiH3N(CH3)2, by 1.14 eV an atom. The model keeps such atoms on top, for another dose to remove, so a real film may be less pure, or that solid. MoOCl3 or SiO leaves as fast as its vapour pressure in the model allows at 550 to 650 °C in rev-vdW-DF2; 50 and 550 to 650 °C in optB88-vdW; 425 to 525 °C in RPBE. That rate is an upper bound, and the pressure can be several powers of ten off, so any etching, onset or end of growth there is unsure. At 350 °C in rev-vdW-DF2; 400 °C in optB88-vdW the cycles don't settle, but swing, and their mean is given. Such swings need the model's uniform layer, and may not be real. Up to 400 °C the film is etched as MoOCl3 in only some functionals (325 to 400 °C in RPBE), so that may be their error. In rev-vdW-DF2 at 350 to 400 °C a dose converts or removes nearly all of the main solid in the one layer within reach, so with a deeper reach it might go on.", "rev-vdW-DF2": 648.0, "optB88-vdW": 698.0}, {"member": "SiH4", "note": "None up to 923 K in r²SCAN+rVV10 and RPBE. With shared crowding, 923 K. At 575 °C rev-vdW-DF2 favours solid MoO2 after MoOCl4, by 0.57 eV an atom; and SiO2 after SiH4, by 1.24 eV an atom. The model keeps such atoms on top, for another dose to remove, so a real film may be less pure, or that solid. MoOCl3 or SiO leaves as fast as its vapour pressure in the model allows at 550 to 650 °C in rev-vdW-DF2; 50 and 550 to 650 °C in optB88-vdW; 425 to 525 °C in RPBE. That rate is an upper bound, and the pressure can be several powers of ten off, so any etching, onset or end of growth there is unsure. Up to 400 °C the film is etched as MoOCl3 in only some functionals (300 to 400 °C in RPBE), so that may be their error.", "rev-vdW-DF2": 848.0, "optB88-vdW": 848.0}, {"member": "SiH4 and then H2", "note": "None up to 923 K in RPBE. With shared crowding, none. The cycles already deposit from 623 K in rev-vdW-DF2 (solid SiO2), and only the favouring of that solid keeps this from counting. How much of it would form wasn't calculated. At 400 °C rev-vdW-DF2 favours solid MoO2 after MoOCl4, by 0.55 eV an atom; and SiO2 after SiH4, by 1.59 eV an atom; and SiO2 after H2, by 0.86 eV an atom. The model keeps such atoms on top, for another dose to remove, so a real film may be less pure, or that solid. MoOCl3 or SiO leaves as fast as its vapour pressure in the model allows at 550 to 650 °C in rev-vdW-DF2; 50 and 550 to 650 °C in optB88-vdW; 425 to 525 °C in RPBE. That rate is an upper bound, and the pressure can be several powers of ten off, so any etching, onset or end of growth there is unsure. Up to 400 °C the film is etched as MoOCl3 in only some functionals (300 to 400 °C in RPBE), so that may be their error. In rev-vdW-DF2 at 300 to 400 °C a dose converts or removes nearly all of the main solid in the one layer within reach, so with a deeper reach it might go on.", "rev-vdW-DF2": 648.0, "r²SCAN+rVV10": 748.0, "optB88-vdW": 648.0}, {"member": "SiHCl3 and then H2", "note": "None up to 923 K in RPBE. With shared crowding, none. The cycles already deposit from 623 K in rev-vdW-DF2 (solid SiO2) and 598 K in optB88-vdW (solid SiO2), and only the favouring of that solid keeps this from counting. How much of it would form wasn't calculated. At 400 °C rev-vdW-DF2 favours solid MoO2 after MoOCl4, by 0.55 eV an atom. The model keeps such atoms on top, for another dose to remove, so a real film may be less pure, or that solid. Up to 400 °C the film is etched as MoOCl3 in only some functionals (300 to 400 °C in RPBE), so that may be their error. In rev-vdW-DF2 at 275 to 400 °C a dose converts or removes nearly all of the main solid in the one layer within reach, so with a deeper reach it might go on.", "rev-vdW-DF2": 648.0, "r²SCAN+rVV10": 748.0, "optB88-vdW": 648.0}], "agreement": {"margin": 25.0, "all methods": {"on_each_member's_sign": {"agree": 10, "disagree": 0}, "on_each_pair's_order": {"agree": 23, "disagree": 1, "too_close_to_tell": 17}}, "rev-vdW-DF2 against optB88-vdW": {"on_each_member's_sign": {"agree": 9, "disagree": 0}, "on_each_pair's_order": {"agree": 19, "disagree": 1, "too_close_to_tell": 16}, "mean_difference": 2.78, "mean_absolute_difference_as_percent_of_the_mean_size": 3.5, "mean_absolute_difference_in_changes_between_members_as_percent_of_their_mean_size": 47.1}, "r²SCAN+rVV10 against optB88-vdW": {"on_each_member's_sign": {"agree": 6, "disagree": 0}, "on_each_pair's_order": {"agree": 8, "disagree": 0, "too_close_to_tell": 7}, "mean_difference": 133.0, "mean_absolute_difference_as_percent_of_the_mean_size": 19.5, "mean_absolute_difference_in_changes_between_members_as_percent_of_their_mean_size": 82.9}}}, {"quantity": "the width of the film's window of self-limited growth up to 400 °C, in K (25 for each temperature in it)", "methods_and_checks": ["Our own mean-field simulations of thermal ALD on one face of the film, every 25 °C from 50 to 650 °C, with rate constants from plane-wave DFT: rev-vdW-DF2's structures and vibrations, and each functional's single points. Doses are 10 Pa of the precursor for 2 s and 100 Pa of each co-reactant for 10 s. optB88-vdW is close kin to rev-vdW-DF2, and RPBE has no dispersion, which can give a molecule a false barrier to landing. The model has only the film's own surface and buries free carbon only where a quantity says so, so it can miss the decomposition that ends a real window. It assumes that by-products never return, so that an uphill cycle can run, that a dose of Si or B limits itself, and that just one layer of a compound film can react in a cycle, and mixes freely. It also assumes that H and a co-reactant's own species don't crowd the precursor's, though in DFT's layers they do. Many windows rest on that, so a note gives rev-vdW-DF2's value with shared crowding where it differs. Each cycle has its own list of steps, whose choice can change a carbon-bearing precursor's growth hundreds of times, and decide whether there is any. A full layer can jam, since a step's products need their whole size in it, which can give a false lack of growth. Growth can be very sensitive to those sizes: making one residue 7% smaller cut one cycle's a hundredfold, and giving fragments that differ only in H their own sizes, in place of one, moved some onsets by over 200 K, in several functionals alike. Growth counts as the film's where it's near its composition, the precursor doesn't go on depositing with its residues, and no one foreign solid stays favoured, with over one atom a nm² of its foreign elements on the face, through all the doses (in unlimited growth, the precursor's) of the last cycle, or of most of the last ones where they swing. One usually is after some dose, so a real film may be impure. Growth doesn't count as self-limited where a longer dose of the precursor, or of a co-reactant with Al or Zn, was found to raise the deposit steeply, to several layers. All four functionals put every checked deposition from a halide, a carbonyl or RuO4 too far uphill, by about half of its enthalpy's mean size, so a lack of growth, or etching, may be false even where they agree. This model missed our pass mark against published processes (70% of each outcome right, and temperatures within 50 K, better than guessing their median and 75% in order). So did an earlier version, whose cases guided its changes. It ran at its own doses, on flat faces, and is fitted to no case, but wasn't built blind to any. Growth counted, self-limited or not, at any temperature that the paper tried, unless one foreign solid stayed favoured. The figures are rev-vdW-DF2's. Its new cases are too few for a pass. Of 6 processes that grew the metal, it grew it in 3, but all of those are just old cases with one more dose. In 6 that grew an oxide or a nitride, it grew no metal, but nothing else either. For 7 precursors, its temperatures of decomposition were a mean 219 K from the published ones (42% of the absolute temperature; +162 K with its sign), or 120 K (23%; +40 K) if their carbon can become graphite, against 85 K for guessing their median. Many of the published ones are only upper bounds, and one is disputed. On the old cases, which are no test of the changes, it grew the metal in 19 of the 24 that did (RPBE in 4, and rev-vdW-DF2 in 2 if every adsorbate crowds every other), and wrongly in 3 of the 11 that didn't. It was off by 78 K (16%; +58 K) in 18 lowest reported temperatures of growth, against 47 K for guessing, and by 267 K (50%; +255 K) in 8 of decomposition, or 126 K (24%; +37 K) with graphite, against 86 K. Temperatures outside 50 to 650 °C count as those ends, and without graphite 9 of the 15 precursors didn't decompose below 650 °C. Most of the processes that grew the metal burn the ligands of Ru, Rh or Ir, and none confirms the model's growth from a chloride, or of a silicide or an aluminide. The model also missed our pass mark on published processes for Co, Cu, Ni, Pt, W and four nitrides, with no silicide or aluminide among them. They were listed beforehand, but the model was then changed after runs on closely related cycles, and a few weren't calculated. In rev-vdW-DF2 it grew the metal in 13 of 15 that did (7 if every adsorbate crowds every other, and 4 in RPBE), though two of those were only a Cu precursor's own decomposition. The count stayed at 13 until more of nitrogen's steps were added, which made it 14, but that came after these results had been seen, so the gain is no test. It grew the metal in just 2 of 12 more that had been set aside as poorer tests. It grew a conducting nitride in 2 of 10 that did, and only from 450 °C. Of 28 that gave an oxide, another nitride or nothing, it wrongly grew the conductor in 11 (4 with that crowding), and nothing in 14. With O₂ or O₃ as the only co-reactant, all 12 processes of Co, Cu, Ni and W really gave oxides, but it gave the metal in 7. It was off by a mean 122 K (23% of the absolute temperature; +89 K with its sign) in 11 lowest reported temperatures of growth, most of all on the nitrides, against 79 K for guessing their median. In 11 temperatures of decomposition, many only bounds and none on Cu or Ni, it was off by 264 K (51%; +264 K), or 135 K (26%; +84 K) with graphite, against 66 K. Those figures count as 650 °C the 2 that didn't grow below that, and the 7 that didn't decompose (1 with graphite)."], "members": [{"member": "Si2Cl6 and then H2", "note": "With shared crowding, 0 K. At 400 °C rev-vdW-DF2 favours solid MoO2 after MoOCl4, by 0.55 eV an atom; and SiO2 after Si2Cl6, by 0.96 eV an atom; and SiO2 after H2, by 0.55 eV an atom. The model keeps such atoms on top, for another dose to remove, so a real film may be less pure, or that solid. SiO leaves as fast as its vapour pressure in the model allows at 550 to 650 °C in rev-vdW-DF2; 550 to 650 °C in optB88-vdW; 425 to 525 °C in RPBE. That rate is an upper bound, and the pressure can be several powers of ten off, so any etching, onset or end of growth there is unsure. Up to 400 °C the film is etched as MoOCl3 in only some functionals (300 to 400 °C in RPBE), so that may be their error. In rev-vdW-DF2 at 325 to 400 °C a dose converts or removes nearly all of the main solid in the one layer within reach, so with a deeper reach it might go on.", "rev-vdW-DF2": 50.0, "r²SCAN+rVV10": 0.0, "optB88-vdW": 50.0, "RPBE": 0.0}, {"member": "Si2H6", "note": "MoOCl3 or SiO leaves as fast as its vapour pressure in the model allows at 550 to 650 °C in rev-vdW-DF2; 50 and 550 to 650 °C in optB88-vdW; 425 to 525 °C in RPBE. That rate is an upper bound, and the pressure can be several powers of ten off, so any etching, onset or end of growth there is unsure. Up to 400 °C the film is etched as MoOCl3 in only some functionals (300 to 400 °C in RPBE), so that may be their error.", "rev-vdW-DF2": 0.0, "r²SCAN+rVV10": 0.0, "optB88-vdW": 0.0, "RPBE": 0.0}, {"member": "Si3H8", "note": "MoOCl3 or SiO leaves as fast as its vapour pressure in the model allows at 550 to 650 °C in rev-vdW-DF2; 50 and 550 to 650 °C in optB88-vdW; 425 to 525 °C in RPBE. That rate is an upper bound, and the pressure can be several powers of ten off, so any etching, onset or end of growth there is unsure. Up to 400 °C the film is etched as MoOCl3 in only some functionals (300 to 400 °C in RPBE), so that may be their error.", "rev-vdW-DF2": 0.0, "r²SCAN+rVV10": 0.0, "optB88-vdW": 0.0, "RPBE": 0.0}, {"member": "SiCl4 and then H2", "note": "Up to 400 °C the film is etched as MoOCl3 in only some functionals (300 to 400 °C in RPBE), so that may be their error.", "rev-vdW-DF2": 0.0, "r²SCAN+rVV10": 0.0, "optB88-vdW": 0.0, "RPBE": 0.0}, {"member": "SiH2I2", "note": "With shared crowding, 0 K. At 400 °C rev-vdW-DF2 favours solid MoO2 after MoOCl4, by 0.55 eV an atom; and SiO2 after SiH2I2, by 1.23 eV an atom. The model keeps such atoms on top, for another dose to remove, so a real film may be less pure, or that solid. MoOCl3 or SiO leaves as fast as its vapour pressure in the model allows at 550 to 650 °C in rev-vdW-DF2; 50 and 550 to 650 °C in optB88-vdW; 425 to 500 °C in RPBE. That rate is an upper bound, and the pressure can be several powers of ten off, so any etching, onset or end of growth there is unsure. Up to 400 °C the film is etched as MoOCl3 in only some functionals (300 to 400 °C in RPBE), so that may be their error. In rev-vdW-DF2 at 350 to 400 °C a dose converts or removes nearly all of the main solid in the one layer within reach, so with a deeper reach it might go on.", "rev-vdW-DF2": 50.0, "r²SCAN+rVV10": 0.0, "optB88-vdW": 50.0, "RPBE": 0.0}, {"member": "SiH3CH3", "note": "MoOCl3 or SiO leaves as fast as its vapour pressure in the model allows at 550 to 650 °C in rev-vdW-DF2; 50 and 550 to 650 °C in optB88-vdW. That rate is an upper bound, and the pressure can be several powers of ten off, so any etching, onset or end of growth there is unsure. At 325 and 400 °C in rev-vdW-DF2; 325 °C in optB88-vdW the cycles don't settle, but swing, and their mean is given. Such swings need the model's uniform layer, and may not be real. In rev-vdW-DF2 at 300 to 400 °C a dose converts or removes nearly all of the main solid in the one layer within reach, so with a deeper reach it might go on.", "rev-vdW-DF2": 0.0, "r²SCAN+rVV10": 0.0, "optB88-vdW": 0.0, "RPBE": 0.0}, {"member": "SiH3Cl", "note": "MoOCl3 or SiO leaves as fast as its vapour pressure in the model allows at 550 to 650 °C in rev-vdW-DF2; 50 and 550 to 650 °C in optB88-vdW; 425 to 525 °C in RPBE. That rate is an upper bound, and the pressure can be several powers of ten off, so any etching, onset or end of growth there is unsure. Up to 400 °C the film is etched as MoOCl3 in only some functionals (300 to 400 °C in RPBE), so that may be their error.", "rev-vdW-DF2": 0.0, "r²SCAN+rVV10": 0.0, "optB88-vdW": 0.0, "RPBE": 0.0}, {"member": "SiH3N(CH3)2", "note": "With shared crowding, 0 K. At 400 °C rev-vdW-DF2 favours solid MoO2 after MoOCl4, by 0.55 eV an atom; and SiO2 after SiH3N(CH3)2, by 1.14 eV an atom. The model keeps such atoms on top, for another dose to remove, so a real film may be less pure, or that solid. MoOCl3 or SiO leaves as fast as its vapour pressure in the model allows at 550 to 650 °C in rev-vdW-DF2; 50 and 550 to 650 °C in optB88-vdW; 425 to 525 °C in RPBE. That rate is an upper bound, and the pressure can be several powers of ten off, so any etching, onset or end of growth there is unsure. At 350 °C in rev-vdW-DF2; 400 °C in optB88-vdW the cycles don't settle, but swing, and their mean is given. Such swings need the model's uniform layer, and may not be real. Up to 400 °C the film is etched as MoOCl3 in only some functionals (325 to 400 °C in RPBE), so that may be their error. In rev-vdW-DF2 at 350 to 400 °C a dose converts or removes nearly all of the main solid in the one layer within reach, so with a deeper reach it might go on.", "rev-vdW-DF2": 50.0, "r²SCAN+rVV10": 0.0, "optB88-vdW": 0.0, "RPBE": 0.0}, {"member": "SiH4", "note": "MoOCl3 or SiO leaves as fast as its vapour pressure in the model allows at 550 to 650 °C in rev-vdW-DF2; 50 and 550 to 650 °C in optB88-vdW; 425 to 525 °C in RPBE. That rate is an upper bound, and the pressure can be several powers of ten off, so any etching, onset or end of growth there is unsure. Up to 400 °C the film is etched as MoOCl3 in only some functionals (300 to 400 °C in RPBE), so that may be their error.", "rev-vdW-DF2": 0.0, "r²SCAN+rVV10": 0.0, "optB88-vdW": 0.0, "RPBE": 0.0}, {"member": "SiH4 and then H2", "note": "With shared crowding, 0 K. At 400 °C rev-vdW-DF2 favours solid MoO2 after MoOCl4, by 0.55 eV an atom; and SiO2 after SiH4, by 1.59 eV an atom; and SiO2 after H2, by 0.86 eV an atom. The model keeps such atoms on top, for another dose to remove, so a real film may be less pure, or that solid. MoOCl3 or SiO leaves as fast as its vapour pressure in the model allows at 550 to 650 °C in rev-vdW-DF2; 50 and 550 to 650 °C in optB88-vdW; 425 to 525 °C in RPBE. That rate is an upper bound, and the pressure can be several powers of ten off, so any etching, onset or end of growth there is unsure. Up to 400 °C the film is etched as MoOCl3 in only some functionals (300 to 400 °C in RPBE), so that may be their error. In rev-vdW-DF2 at 300 to 400 °C a dose converts or removes nearly all of the main solid in the one layer within reach, so with a deeper reach it might go on.", "rev-vdW-DF2": 50.0, "r²SCAN+rVV10": 0.0, "optB88-vdW": 50.0, "RPBE": 0.0}, {"member": "SiHCl3 and then H2", "note": "With shared crowding, 0 K. At 400 °C rev-vdW-DF2 favours solid MoO2 after MoOCl4, by 0.55 eV an atom. The model keeps such atoms on top, for another dose to remove, so a real film may be less pure, or that solid. Up to 400 °C the film is etched as MoOCl3 in only some functionals (300 to 400 °C in RPBE), so that may be their error. In rev-vdW-DF2 at 275 to 400 °C a dose converts or removes nearly all of the main solid in the one layer within reach, so with a deeper reach it might go on.", "rev-vdW-DF2": 50.0, "r²SCAN+rVV10": 0.0, "optB88-vdW": 50.0, "RPBE": 0.0}], "agreement": {"margin": 25.0, "all methods but RPBE": {"on_each_member's_sign": {"agree": 0, "disagree": 0, "too_close_to_tell": 11}, "on_each_pair's_order": {"agree": 0, "disagree": 0, "too_close_to_tell": 55}}, "all methods": {"on_each_member's_sign": {"agree": 0, "disagree": 0, "too_close_to_tell": 11}, "on_each_pair's_order": {"agree": 0, "disagree": 0, "too_close_to_tell": 55}}, "r²SCAN+rVV10 against rev-vdW-DF2": {"on_each_member's_sign": {"agree": 0, "disagree": 0, "too_close_to_tell": 11}, "on_each_pair's_order": {"agree": 0, "disagree": 0, "too_close_to_tell": 55}, "mean_difference": -22.7, "mean_absolute_difference_as_percent_of_the_mean_size": null, "mean_absolute_difference_in_changes_between_members_as_percent_of_their_mean_size": 100.0}, "optB88-vdW against rev-vdW-DF2": {"on_each_member's_sign": {"agree": 4, "disagree": 0, "too_close_to_tell": 7}, "on_each_pair's_order": {"agree": 24, "disagree": 0, "too_close_to_tell": 31}, "mean_difference": -4.55, "mean_absolute_difference_as_percent_of_the_mean_size": null, "mean_absolute_difference_in_changes_between_members_as_percent_of_their_mean_size": 33.3}, "RPBE against rev-vdW-DF2": {"on_each_member's_sign": {"agree": 0, "disagree": 0, "too_close_to_tell": 11}, "on_each_pair's_order": {"agree": 0, "disagree": 0, "too_close_to_tell": 55}, "mean_difference": -22.7, "mean_absolute_difference_as_percent_of_the_mean_size": null, "mean_absolute_difference_in_changes_between_members_as_percent_of_their_mean_size": 100.0}}}]}